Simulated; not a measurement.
{"formula": "Ba5Pd6Ge6", "space_group": "Im-3m", "property": "Bader charges", "method": {"name": "r²SCAN, with Bader's analysis of the density", "program": "our DFT code", "known_error": "In our tests on over 100 crystals, our DFT code's and VASP's mean charges of an element differed by 0.01 e in the median, and by about 0.3 e at most, in perchlorates, where our DFT code's match a calculation with all the electrons."}, "notes": ["Sites are numbered by element in the order of the structure's list, and are given only where an element's atoms differ by 0.05 e or more.", "A Bader charge is not an oxidation state: in a salt it's usually smaller, and in an alloy it also counts how the atoms share the space.", "Our own script averages the atoms' charges, and gives any maximum of the density on a bond between two like atoms of a non-metal or metalloid to those atoms.", "Electrons between the atoms, as in an electride, count as an atom's unless the density has a maximum there."], "structure": {"cell": {"a": 9.378}, "sites": [["Ba", "2a", 0, 0, 0], ["Ba", "8c", 0.25, 0.25, 0.25], ["Pd", "12d", 0.25, 0, 0.5], ["Ge", "12e", 0.3665, 0, 0]], "relaxed_in": "r²SCAN", "starting_structure": "a guess, made by putting other elements into another crystal's structure, and relaxing or resizing it with learned potentials"}, "values": {"mean_charges_e": {"Ba": 1.23, "Pd": -0.55, "Ge": -0.47}, "charges_of_unlike_sites_e": {"Ba1": 1.12, "Ba2": 1.26}, "mean_basin_volumes_Å3": {"Ba": 26.7, "Pd": 22.0, "Ge": 24.4}}, "ground_state": {"method": "r²SCAN", "program": "our DFT code", "energy_above_hull_meV_per_atom": 72, "magnetic_order": "none"}, "run_times": {"this_property": ["Our DFT code, r²SCAN single point with Bader charges (17 atoms, 6×6×6 k-mesh): 48 s on 4 vCPUs (Intel Xeon)."]}}